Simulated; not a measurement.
{"property": "local vibrational modes of a defect", "host": "bixbyite Y₂O₃", "formula": "Y2O3", "defect": "Al on a site of Y paired with N on a site of O", "symbol": "Al_Y–N_O", "charge": "+3", "space_group_of_the_host": "Ia-3", "series": ["Local modes of N on a site of O paired with another defect, in bixbyite Y₂O₃", "Local modes of Al_Y–N_O in bixbyite Y₂O₃, by charge", "Local modes of Al_Y–N_O(+3) across hosts"], "method": "Every value is calculated by DFT, and not measured, in the plane-wave PAW program VASP 6.6.1, and is in the meta-GGA r²SCAN unless it's under another method's name. The cell has 80 sites, on the lattice of r²SCAN in our DFT code, with one mean-value k-point, a cutoff of 500 eV and the PAW files Al, N_GW_new, O_GW_new and Y_sv. Its charge has a uniform background, and its forces no correction for that. Each run began with a rough one in PBEsol, from neutral atoms, whose mismatch in charge can set off a BRMIX warning there. The form and spin that it starts from were the lowest at this charge in HSE06, in a search of many sites, shapes and spins in our DFT code, on an earlier build, in which this charge is stable for some Fermi levels. That leaves out states whose carrier spreads into the host's bands. Such a search misses a lower form in about 4% of cases. r²SCAN relaxed that start, and moved each light atom (N#2 and Al#1) by ±0.02 Å along three axes. The other force constants began as the perfect supercell's in r²SCAN, with guessed springs for new bonds. Those that a local mode needs were then calculated, by further moves along it, until at least 95% of it lay along calculated moves. That analysis is by our own code. To compare methods, the screened hybrid HSE06 and the GGAs PBEsol and RPBE were each set to relax the defect in that cell, and to move it there along the highest of those modes, up to three (only the highest of a degenerate set), allowing for a small change in their shape. All keep that one lattice. Each method's own would change its values. There is no dispersion term, spin–orbit coupling, temperature or zero-point expansion of the lattice.", "lab_check": "For modes of heavier atoms, r²SCAN passed a check against 45 measured lines in semiconductors, with none in an oxide. It found no mode for one. Its harmonic values of the rest were 2.0% off on average and 9% at worst, and its changes between defects in one host were 8% off, with the right sign in 269 of the 270 that were over 3%. HSE06 was about 2% off, and PBEsol and RPBE 3 to 4% too low. Over both H and heavier atoms, 45 isotope shifts were 4.6% off. Most of the measured lines were read in abstracts, reviews and tables, and no mode in a gap of the host's bands was among them.", "known_error": "In 95 defects in oxides, nitrides and other crystals with wide gaps, a cell of about twice this size changed local modes by 0.5% on average and 2.6% at most, but for one that relaxed otherwise. A 2×2×2 k-mesh changed those of about 120 defects by 0.2% on average and 3% at most. Harder PAW files at 950 eV changed 115 defects' modes by 0.5% on average and 7% at most. Moving every atom changed three defects' by at most 0.2%. A mode near a band's edge can count as local in one cell and not in another, and one can be missed if it's weakly localised, above all in a gap, or if it lies mostly on a displaced neighbour. Under 1,000 cm⁻¹ HSE06's values, which come from its forces, are now and then rough. ", "definitions": "A local mode here lies outside the perfect crystal's phonon bands (over 1% above their top, or in a gap and 2.5% clear of them), and has at least 30% of its kinetic energy on the light atoms and their neighbours. The defect's other atoms may have modes of their own, which are given apart, and only where they were calculated and lie over 2% above the bands. The point group is that of the atoms within about 3 Å of the defect, to 0.05 Å. Modes that it makes degenerate are given as one, at their mean, since the cell's shape and its k-points can split them, and can lower the point group too. Wavenumbers are harmonic unless they're called anharmonic, and are for each element's commonest isotope. Whether a mode shows in infrared absorption or Raman scattering isn't calculated. A light atom's force constants and own wavenumbers are with every other atom held, along its three principal axes, and aren't lines of a spectrum. Its quartiles are those of the wavenumbers among which its kinetic energy along that axis is shared once all atoms move. Inside the host's bands these are rough, since they rest mostly on the perfect crystal's force constants, and are no sharp lines. A small v is a vacancy.", "structure_in_r²SCAN": {"shape": "One Al lies 0.71 Å from a 6-fold site of Y, with 3 O at 1.76 to 1.78 Å and 1 N at 1.91 Å. One N lies between the sites, with 2 O at 1.48 to 1.51 Å, 1 Al at 1.91 Å and 2 Y at 2.64 to 2.87 Å. A 4-fold site of O is empty, 2.75 Å from the Al and 1.89 Å from the N. Those two atoms are 1.91 Å apart.", "point_group": "C1", "atoms_Å": {"Al#1": "0.000 0.000 0.000", "N#2": "-0.052 0.370 -1.869", "O#3": "-0.620 -0.906 -2.362", "O#4": "-1.121 1.424 -1.983", "O#5": "1.548 -0.721 0.424", "O#6": "-0.650 1.409 0.861", "O#7": "-1.135 -1.269 0.534", "Y#8": "0.325 2.454 -3.452", "Y#9": "-2.413 0.121 -3.475"}, "largest_force_left_eV/Å": 0.01}, "electrons_in_r²SCAN": {"net_spin_μB": 0, "least_gap_within_one_spin_at_the_k_point_eV": 3.34, "energies_of_other_net_spins_above_it_unrelaxed_eV": {"2 μB": 3.22}}, "top_of_the_host's_phonon_bands_in_r²SCAN": "619 cm⁻¹, from the force constants of a perfect cell of 160 sites. Those lack the long-range field of the longest longitudinal optical waves, which may lie higher, or in a gap. Without that field a gap among the optical bands can also close, and a mode in it then isn't listed.", "local_modes": [{"r²SCAN_wavenumber_cm⁻¹": 900, "degeneracy": 1, "lies": "45% above the host's phonon bands", "shares_of_its_kinetic_energy": {"N#2": 0.64, "O#3": 0.17, "O#4": 0.13, "Al#1": 0.04}, "moves_for_a_longest_of_1": {"Al#1": "0.04 0.05 -0.18", "N#2": "0.74 0.10 0.66", "O#3": "-0.31 -0.31 -0.23", "O#4": "-0.38 0.15 -0.11", "O#7": "-0.04 -0.04 0.02"}, "changes_of_bonds_with_those_moves": {"N#2–O#3": 1.05, "N#2–O#4": 0.9, "Al#1–N#2": -0.84, "N#2–Y#8": 0.21, "N#2–Y#9": 0.99, "Al#1–O#7": 0.17}, "direction_of_N#2's_move": "7° from a ⟨110⟩ direction", "isotopes_in_r²SCAN": [{"change": "¹⁵N in place of ¹⁴N at N#2", "wavenumber_cm⁻¹": 881, "shift_cm⁻¹": -19.2}], "by_method_cm⁻¹": {"r²SCAN": 900, "HSE06": 954, "PBEsol": 895, "RPBE": 868}, "methods'_range_as_%_of_their_mean": 9.5}, {"r²SCAN_wavenumber_cm⁻¹": 765, "degeneracy": 1, "lies": "24% above the host's phonon bands", "shares_of_its_kinetic_energy": {"O#5": 0.44, "Al#1": 0.39, "O#6": 0.11}, "moves_for_a_longest_of_1": {"Al#1": "-0.55 0.46 -0.04", "N#2": "-0.07 0.08 0.06", "O#3": "0.01 -0.05 -0.02", "O#4": "0.08 -0.06 0.00", "O#5": "0.90 -0.35 0.27", "O#6": "0.16 -0.42 -0.21", "O#7": "-0.03 -0.06 0.02"}, "changes_of_bonds_with_those_moves": {"N#2–O#3": 0.1, "N#2–O#4": -0.2, "Al#1–N#2": -0.18, "Al#1–O#5": 1.68, "Al#1–O#6": -1.05}, "direction_of_Al#1's_move": "6° from a ⟨110⟩ direction", "isotopes_in_r²SCAN": [{"change": "¹⁸O in place of ¹⁶O at O#5", "wavenumber_cm⁻¹": 750, "shift_cm⁻¹": -15.9}], "by_method_cm⁻¹": {"r²SCAN": 765, "HSE06": 759, "PBEsol": 733, "RPBE": 745}, "methods'_range_as_%_of_their_mean": 4.4}, {"r²SCAN_wavenumber_cm⁻¹": 711, "degeneracy": 1, "lies": "15% above the host's phonon bands", "shares_of_its_kinetic_energy": {"O#6": 0.35, "Al#1": 0.2, "O#7": 0.18, "O#5": 0.12, "N#2": 0.07, "O#3": 0.03}, "moves_for_a_longest_of_1": {"Al#1": "0.15 -0.02 -0.56", "N#2": "-0.30 -0.31 0.19", "O#3": "0.14 0.22 0.07", "O#4": "0.08 0.03 0.01", "O#5": "0.53 -0.16 0.21", "O#6": "-0.23 0.85 0.48", "O#7": "-0.47 -0.50 0.16"}, "changes_of_bonds_with_those_moves": {"N#2–O#3": -0.59, "Al#1–N#2": -0.79, "N#2–Y#8": 0.4, "N#2–Y#9": -0.19, "Al#1–O#5": 0.58, "Al#1–O#6": 1.34, "Al#1–O#7": 0.95}, "direction_of_Al#1's_move": "15° from a ⟨100⟩ direction", "isotopes_in_r²SCAN": [{"change": "¹⁵N in place of ¹⁴N at N#2", "wavenumber_cm⁻¹": 710, "shift_cm⁻¹": -1.5}], "by_method_cm⁻¹": {"r²SCAN": 711, "HSE06": 713, "PBEsol": 683, "RPBE": 694}, "methods'_range_as_%_of_their_mean": 4.3}, {"r²SCAN_wavenumber_cm⁻¹": 690, "degeneracy": 1, "lies": "12% above the host's phonon bands", "motion": "It mainly stretches O#7–Al#1.", "shares_of_its_kinetic_energy": {"O#7": 0.38, "Al#1": 0.33, "O#6": 0.09, "O#5": 0.05, "N#2": 0.02}, "moves_for_a_longest_of_1": {"Al#1": "0.46 0.56 0.00", "N#2": "-0.18 0.18 0.02", "O#3": "0.00 -0.15 -0.02", "O#4": "0.15 -0.11 0.02", "O#5": "-0.35 0.07 -0.11", "O#6": "0.07 -0.44 -0.21", "O#7": "-0.67 -0.73 0.12"}, "changes_of_bonds_with_those_moves": {"N#2–O#3": 0.23, "N#2–O#4": -0.44, "N#2–Y#8": -0.11, "N#2–Y#9": -0.12, "Al#1–O#5": -0.54, "Al#1–O#6": -0.76, "Al#1–O#7": 1.67}, "direction_of_Al#1's_move": "6° from a ⟨110⟩ direction", "isotopes_in_r²SCAN": [{"change": "¹⁵N in place of ¹⁴N at N#2", "wavenumber_cm⁻¹": 690, "shift_cm⁻¹": -0.5}, {"change": "¹⁸O in place of ¹⁶O at O#7", "wavenumber_cm⁻¹": 675, "shift_cm⁻¹": -15.6}]}, {"r²SCAN_wavenumber_cm⁻¹": 658, "degeneracy": 1, "lies": "6% above the host's phonon bands", "shares_of_its_kinetic_energy": {"N#2": 0.39, "O#3": 0.2, "O#6": 0.13, "Al#1": 0.09, "O#7": 0.04, "O#5": 0.04}, "moves_for_a_longest_of_1": {"Al#1": "-0.03 -0.15 0.31", "N#2": "0.14 0.82 -0.55", "O#3": "-0.18 -0.61 -0.22", "O#4": "0.12 -0.09 0.00", "O#5": "0.28 -0.08 0.01", "O#6": "-0.04 0.50 0.20", "O#7": "-0.15 -0.23 -0.15"}, "changes_of_bonds_with_those_moves": {"N#2–O#3": 1.24, "N#2–O#4": -0.67, "Al#1–N#2": 1.03, "N#2–Y#8": -1.02, "N#2–Y#9": -0.12, "Al#1–O#5": 0.17, "Al#1–O#6": 0.46}, "direction_of_N#2's_move": "14° from a ⟨110⟩ direction", "isotopes_in_r²SCAN": [{"change": "¹⁵N in place of ¹⁴N at N#2", "wavenumber_cm⁻¹": 650, "shift_cm⁻¹": -8.4}]}, {"r²SCAN_wavenumber_cm⁻¹": 629, "degeneracy": 1, "lies": "2% above the host's phonon bands, but so near them that the longest longitudinal optical waves, which the cell lacks, may reach it", "shares_of_its_kinetic_energy": {"N#2": 0.31, "O#4": 0.13, "O#3": 0.12, "O#7": 0.09, "Al#1": 0.08, "O#5": 0.03}, "moves_for_a_longest_of_1": {"Al#1": "0.02 0.03 0.36", "N#2": "0.59 -0.50 -0.63", "O#3": "-0.19 0.53 0.17", "O#4": "-0.58 0.16 -0.07", "O#5": "0.30 -0.02 -0.04", "O#6": "-0.04 0.06 -0.16", "O#7": "-0.41 -0.31 -0.08"}, "changes_of_bonds_with_those_moves": {"N#2–O#3": -0.85, "N#2–O#4": 1.25, "Al#1–N#2": 0.85, "Al#1–O#5": 0.17, "Al#1–O#6": -0.21, "Al#1–O#7": 0.38}, "direction_of_N#2's_move": "5° from a ⟨111⟩ direction", "isotopes_in_r²SCAN": [{"change": "¹⁵N in place of ¹⁴N at N#2", "no_value": "It then mixes with other modes, or no longer counts as local."}]}], "light_atoms_in_r²SCAN": [{"atom": "N#2", "neighbours_Å": {"O#3": 1.481, "O#4": 1.506, "Al#1": 1.905, "Y#8": 2.645, "Y#9": 2.866}, "principal_axes": [{"axis": "-0.70 -0.05 -0.71", "force_constant_eV/Å²": 29.1, "own_wavenumber_cm⁻¹": 752, "quartiles_cm⁻¹": [420, 900, 900]}, {"axis": "-0.55 -0.59 0.59", "force_constant_eV/Å²": 14.4, "own_wavenumber_cm⁻¹": 529, "quartiles_cm⁻¹": [310, 580, 660]}, {"axis": "0.45 -0.80 -0.39", "force_constant_eV/Å²": 11.5, "own_wavenumber_cm⁻¹": 473, "quartiles_cm⁻¹": [220, 500, 630]}]}, {"atom": "Al#1", "neighbours_Å": {"O#5": 1.76, "O#6": 1.775, "O#7": 1.784, "N#2": 1.905}, "principal_axes": [{"axis": "0.73 -0.68 0.07", "force_constant_eV/Å²": 30.6, "own_wavenumber_cm⁻¹": 555, "quartiles_cm⁻¹": [280, 450, 770]}, {"axis": "0.44 0.40 -0.80", "force_constant_eV/Å²": 27.7, "own_wavenumber_cm⁻¹": 528, "quartiles_cm⁻¹": [310, 420, 690]}, {"axis": "-0.52 -0.62 -0.59", "force_constant_eV/Å²": 21.0, "own_wavenumber_cm⁻¹": 460, "quartiles_cm⁻¹": [270, 320, 690]}]}], "bonds_by_method_Å": {"mean from N#2 to O#3 and O#4": {"r²SCAN": 1.493, "HSE06": 1.467, "PBEsol": 1.482, "RPBE": 1.505}, "mean from Al#1 to O#5, O#6 and O#7": {"r²SCAN": 1.773, "HSE06": 1.775, "PBEsol": 1.787, "RPBE": 1.786}}, "host_crystal": {"primitive_cell_Å": ["5.3045 5.3045 5.3045", "5.3045 -5.3045 -5.3045", "-5.3045 5.3045 -5.3045"], "supercell_matrices": {"80 sites": [[1, 0, 1], [0, 1, 1], [-1, -1, 0]]}}, "run_times": ["r²SCAN relaxation, force constants and local modes, in VASP, in the small cell (80 atoms): 6,007 s on 16 vCPUs (AMD EPYC).", "HSE06 relaxation and displacements, in VASP, in the small cell (80 atoms): 3,919 s on 32 vCPUs (Intel Xeon).", "PBEsol relaxation and displacements, in VASP, in the small cell (80 atoms): 833 s on 16 vCPUs (AMD EPYC).", "RPBE relaxation and displacements, in VASP, in the small cell (80 atoms): 655 s on 16 vCPUs (Intel Xeon).", "r²SCAN single point at another spin, in VASP, in the small cell (80 atoms): 237 s on 16 vCPUs (AMD EPYC)."]}